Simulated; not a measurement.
{"series": "Selective deposition: Ru(tmm)(CO)₃ [tricarbonyl(trimethylenemethane)ruthenium] on a layer of each inhibitor on bare W(110)", "what_changes": "the inhibitor", "about": "These values are gathered from the members' own records, and the series may have further members that aren't given here. A pair of members is compared in the methods that have both. The methods disagree on it if two put it in opposite orders, each by more than any stated margin, and it's otherwise too close to tell if one is within that margin. Signs are counted likewise. A percentage is null where the mean size is within the margin. Agreement between methods doesn't show that they're right.", "quantities": [{"quantity": "the whole precursor's adsorption energy on the full layer, in eV", "methods_and_checks": ["Plane-wave PAW DFT on slabs in the DFT code. Learned potentials proposed the structures, r²SCAN+rVV10 converged them, and any other method is a single point on those. Energies have no zero-point terms. Each member has the fastest of its searched reactions, by transition-state theory at 250 °C and 10 Pa, so the sort can change along the series. A product can fall back until its by-product leaves, or until a further step uses it up, which is assumed to take a second. An H atom that splits off an arriving molecule on a metal is assumed not to return. The layer is one packing in a small periodic cell, on an ideal slab, and a missing molecule repeats in every cell. A real layer has a range of gaps, and boundaries and dirt, and can spread aside to make room. A co-reactant can also change it, as by hydrolysing a silane's remaining ligands. So these numbers don't say whether a real film grows. No barrier in a layer has been checked against a measurement. Forty cases on layers were searched again, from another seed and with twice the effort. In r²SCAN+rVV10, 76 bound states moved by 0.06 eV on average (5% of the binding), and three were lower by 0.2 to 0.9 eV. 126 reactions' tops moved by 0.15 eV (13% of their mean distance from the gas's level): 12 were lower by 0.2 to 1.3 eV, and 14 higher by 0.2 to 1.0. So the fastest rate at 250 °C moved over a hundredfold on 17 of 75 faces. Both searches share their potentials and their rules for sites, and can miss the same path. These are calculated steps on ideal slabs, and no forecast of whether or where a film grows, even where the methods agree. A rule that we built on such steps called 22 of 50 published cases of selective deposition rightly (44%), where always saying “no selectivity” gets 25."], "members": [{"member": "AcOH [acetic acid]", "r²SCAN+rVV10": -0.4, "rev-vdW-DF2": -0.31, "optB88-vdW": -0.48}, {"member": "BuPO₃H₂ [butylphosphonic acid]", "r²SCAN+rVV10": -0.48, "rev-vdW-DF2": -0.36, "optB88-vdW": -0.6}, {"member": "BuSH [butanethiol]", "r²SCAN+rVV10": -0.33, "rev-vdW-DF2": -0.26, "optB88-vdW": -0.42}, {"member": "Hacac [acetylacetone (enol)]", "r²SCAN+rVV10": -0.49, "rev-vdW-DF2": -0.4, "optB88-vdW": -0.58}, {"member": "Si(nPr)(OMe)₃ [trimethoxy(propyl)silane]", "r²SCAN+rVV10": -0.68, "rev-vdW-DF2": -0.58, "optB88-vdW": -0.85}, {"member": "SiMe₃(NMe₂) [(dimethylamino)trimethylsilane]", "note": "It binds more strongly beyond a barrier to its entry.", "r²SCAN+rVV10": -0.39, "rev-vdW-DF2": -0.29, "optB88-vdW": -0.52}, {"member": "aniline", "r²SCAN+rVV10": -0.72, "rev-vdW-DF2": -0.61, "optB88-vdW": -0.81}, {"member": "hexyne [3-hexyne]", "r²SCAN+rVV10": -0.5, "rev-vdW-DF2": -0.41, "optB88-vdW": -0.6}]}, {"quantity": "the energy of the fastest reaction's top on the full layer, from the reactants, in eV", "methods_and_checks": ["Plane-wave PAW DFT on slabs in the DFT code. Learned potentials proposed the structures, r²SCAN+rVV10 converged them, and any other method is a single point on those. Energies have no zero-point terms. Each member has the fastest of its searched reactions, by transition-state theory at 250 °C and 10 Pa, so the sort can change along the series. A product can fall back until its by-product leaves, or until a further step uses it up, which is assumed to take a second. An H atom that splits off an arriving molecule on a metal is assumed not to return. The layer is one packing in a small periodic cell, on an ideal slab, and a missing molecule repeats in every cell. A real layer has a range of gaps, and boundaries and dirt, and can spread aside to make room. A co-reactant can also change it, as by hydrolysing a silane's remaining ligands. So these numbers don't say whether a real film grows. No barrier in a layer has been checked against a measurement. Forty cases on layers were searched again, from another seed and with twice the effort. In r²SCAN+rVV10, 76 bound states moved by 0.06 eV on average (5% of the binding), and three were lower by 0.2 to 0.9 eV. 126 reactions' tops moved by 0.15 eV (13% of their mean distance from the gas's level): 12 were lower by 0.2 to 1.3 eV, and 14 higher by 0.2 to 1.0. So the fastest rate at 250 °C moved over a hundredfold on 17 of 75 faces. Both searches share their potentials and their rules for sites, and can miss the same path. These are calculated steps on ideal slabs, and no forecast of whether or where a film grows, even where the methods agree. A rule that we built on such steps called 22 of 50 published cases of selective deposition rightly (44%), where always saying “no selectivity” gets 25."], "members": [{"member": "AcOH [acetic acid]", "note": "[C₂H₃O₂]* + Ru(tmm)(CO)₃ → [C₂H₃O₂]Ru(tmm)(CO)₂* + CO, where the inhibitor's group is in square brackets.", "r²SCAN+rVV10": 1.44, "rev-vdW-DF2": 1.53, "optB88-vdW": 1.24}, {"member": "BuPO₃H₂ [butylphosphonic acid]", "note": "Ru(tmm)(CO)₃ → C₇H₅O₃Ru* + H*, by C–H scission. Its top is a constrained structure, and no saddle. Somewhere on its path inhibitors have moved across the face, with no barrier calculated for that.", "r²SCAN+rVV10": 4.51, "rev-vdW-DF2": 4.92, "optB88-vdW": 4.75}, {"member": "BuSH [butanethiol]", "note": "Ru(tmm)(CO)₃ → C₇H₅O₃Ru* + H*, by C–H scission. Its top is a constrained structure, and no saddle.", "r²SCAN+rVV10": 4.22, "rev-vdW-DF2": 4.7, "optB88-vdW": 4.59}, {"member": "Hacac [acetylacetone (enol)]", "note": "Ru(tmm)(CO)₃ → C₇H₅O₃Ru* + H*, by C–H scission. Its top is a constrained structure, and no saddle.", "r²SCAN+rVV10": 2.21, "rev-vdW-DF2": 2.43, "optB88-vdW": 2.28}, {"member": "Si(nPr)(OMe)₃ [trimethoxy(propyl)silane]", "note": "[C₅H₁₃O₂Si]* + Ru(tmm)(CO)₃ → [C₅H₁₃O₂Si]Ru(tmm)(CO)₂* + CO, where the inhibitor's group is in square brackets.", "rev-vdW-DF2": 1.38, "optB88-vdW": 0.99}, {"member": "SiMe₃(NMe₂) [(dimethylamino)trimethylsilane]", "note": "Ru(tmm)(CO)₃ → C₇H₅O₃Ru* + H*, by C–H scission.", "r²SCAN+rVV10": 0.5, "rev-vdW-DF2": 0.79, "optB88-vdW": 0.74}, {"member": "aniline", "note": "Ru(tmm)(CO)₃ → Ru(tmm)(CO)₂* + CO*.", "r²SCAN+rVV10": -0.38, "rev-vdW-DF2": -0.07, "optB88-vdW": -0.19}, {"member": "hexyne [3-hexyne]", "note": "Ru(tmm)(CO)₃ → Ru(tmm)(CO)₂* + CO*.", "r²SCAN+rVV10": 2.35, "rev-vdW-DF2": 2.49, "optB88-vdW": 2.21}]}, {"quantity": "the whole precursor's adsorption energy on the layer with one molecule missing, in eV", "methods_and_checks": ["Plane-wave PAW DFT on slabs in the DFT code. Learned potentials proposed the structures, r²SCAN+rVV10 converged them, and any other method is a single point on those. Energies have no zero-point terms. Each member has the fastest of its searched reactions, by transition-state theory at 250 °C and 10 Pa, so the sort can change along the series. A product can fall back until its by-product leaves, or until a further step uses it up, which is assumed to take a second. An H atom that splits off an arriving molecule on a metal is assumed not to return. The layer is one packing in a small periodic cell, on an ideal slab, and a missing molecule repeats in every cell. A real layer has a range of gaps, and boundaries and dirt, and can spread aside to make room. A co-reactant can also change it, as by hydrolysing a silane's remaining ligands. So these numbers don't say whether a real film grows. No barrier in a layer has been checked against a measurement. Forty cases on layers were searched again, from another seed and with twice the effort. In r²SCAN+rVV10, 76 bound states moved by 0.06 eV on average (5% of the binding), and three were lower by 0.2 to 0.9 eV. 126 reactions' tops moved by 0.15 eV (13% of their mean distance from the gas's level): 12 were lower by 0.2 to 1.3 eV, and 14 higher by 0.2 to 1.0. So the fastest rate at 250 °C moved over a hundredfold on 17 of 75 faces. Both searches share their potentials and their rules for sites, and can miss the same path. These are calculated steps on ideal slabs, and no forecast of whether or where a film grows, even where the methods agree. A rule that we built on such steps called 22 of 50 published cases of selective deposition rightly (44%), where always saying “no selectivity” gets 25."], "members": [{"member": "AcOH [acetic acid]", "r²SCAN+rVV10": -0.34, "rev-vdW-DF2": -0.26, "optB88-vdW": -0.41}, {"member": "BuPO₃H₂ [butylphosphonic acid]", "r²SCAN+rVV10": -0.48, "rev-vdW-DF2": -0.35, "optB88-vdW": -0.59}, {"member": "BuSH [butanethiol]", "r²SCAN+rVV10": -0.59, "rev-vdW-DF2": -0.47, "optB88-vdW": -0.74}, {"member": "Hacac [acetylacetone (enol)]", "r²SCAN+rVV10": -4.81, "rev-vdW-DF2": -4.27, "optB88-vdW": -4.03}, {"member": "Si(nPr)(OMe)₃ [trimethoxy(propyl)silane]", "r²SCAN+rVV10": -4.55, "rev-vdW-DF2": -4.01, "optB88-vdW": -3.86}, {"member": "SiMe₃(NMe₂) [(dimethylamino)trimethylsilane]", "r²SCAN+rVV10": -5.18, "rev-vdW-DF2": -4.67, "optB88-vdW": -4.59}, {"member": "aniline", "r²SCAN+rVV10": -3.24, "rev-vdW-DF2": -2.69, "optB88-vdW": -2.5}, {"member": "hexyne [3-hexyne]", "r²SCAN+rVV10": -1.06, "rev-vdW-DF2": -0.76, "optB88-vdW": -0.84}]}, {"quantity": "the energy of the fastest reaction's top on the layer with one molecule missing, from the reactants, in eV", "methods_and_checks": ["Plane-wave PAW DFT on slabs in the DFT code. Learned potentials proposed the structures, r²SCAN+rVV10 converged them, and any other method is a single point on those. Energies have no zero-point terms. Each member has the fastest of its searched reactions, by transition-state theory at 250 °C and 10 Pa, so the sort can change along the series. A product can fall back until its by-product leaves, or until a further step uses it up, which is assumed to take a second. An H atom that splits off an arriving molecule on a metal is assumed not to return. The layer is one packing in a small periodic cell, on an ideal slab, and a missing molecule repeats in every cell. A real layer has a range of gaps, and boundaries and dirt, and can spread aside to make room. A co-reactant can also change it, as by hydrolysing a silane's remaining ligands. So these numbers don't say whether a real film grows. No barrier in a layer has been checked against a measurement. Forty cases on layers were searched again, from another seed and with twice the effort. In r²SCAN+rVV10, 76 bound states moved by 0.06 eV on average (5% of the binding), and three were lower by 0.2 to 0.9 eV. 126 reactions' tops moved by 0.15 eV (13% of their mean distance from the gas's level): 12 were lower by 0.2 to 1.3 eV, and 14 higher by 0.2 to 1.0. So the fastest rate at 250 °C moved over a hundredfold on 17 of 75 faces. Both searches share their potentials and their rules for sites, and can miss the same path. These are calculated steps on ideal slabs, and no forecast of whether or where a film grows, even where the methods agree. A rule that we built on such steps called 22 of 50 published cases of selective deposition rightly (44%), where always saying “no selectivity” gets 25."], "members": [{"member": "AcOH [acetic acid]", "note": "Ru(tmm)(CO)₃ → Ru(tmm)(CO)₂* + CO*. Somewhere on its path inhibitors have moved across the face, with no barrier calculated for that. The full layer has an easier path, which does worse without the missing molecule.", "r²SCAN+rVV10": 2.0, "rev-vdW-DF2": 2.19, "optB88-vdW": 1.92}, {"member": "BuPO₃H₂ [butylphosphonic acid]", "note": "Ru(tmm)(CO)₃ → C₇H₅O₃Ru* + H*, by C–H scission.", "r²SCAN+rVV10": 1.42, "rev-vdW-DF2": 1.82, "optB88-vdW": 1.52}, {"member": "BuSH [butanethiol]", "note": "Ru(tmm)(CO)₃ → C₇H₅O₃Ru* + H*, by C–H scission.", "r²SCAN+rVV10": 1.19, "rev-vdW-DF2": 1.52, "optB88-vdW": 1.32}, {"member": "Hacac [acetylacetone (enol)]", "note": "Ru(tmm)(CO)₃ → C₇H₅O₃Ru* + H*, by C–H scission.", "r²SCAN+rVV10": -4.48, "rev-vdW-DF2": -3.91, "optB88-vdW": -3.58}, {"member": "Si(nPr)(OMe)₃ [trimethoxy(propyl)silane]", "note": "Ru(tmm)(CO)₃ → C₇H₅O₃Ru* + H*, by C–H scission.", "r²SCAN+rVV10": -4.4, "rev-vdW-DF2": -3.84, "optB88-vdW": -3.6}, {"member": "aniline", "note": "Ru(tmm)(CO)₃ → C₇H₅O₃Ru* + H*, by C–H scission.", "r²SCAN+rVV10": -2.7, "rev-vdW-DF2": -2.21, "optB88-vdW": -1.98}, {"member": "hexyne [3-hexyne]", "note": "Ru(tmm)(CO)₃ → C₇H₅O₃Ru* + H*, by C–H scission.", "r²SCAN+rVV10": -0.23, "rev-vdW-DF2": 0.05, "optB88-vdW": 0.06}]}]}